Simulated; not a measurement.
{"series": "Paramagnetic pairs with a vacancy of N in bulk hexagonal BN, at the charge +1", "what_changes": "its partner (a small v is a vacancy)", "about": "These values are gathered from the members' own records, and the series may have further members that aren't given here. A pair of members is compared in the methods that have both. The methods disagree on it if two put it in opposite orders, each by more than any stated margin, and it's otherwise too close to tell if one is within that margin. Signs are counted likewise. A percentage is null where the mean size is within the margin. Agreement between methods doesn't show that they're right.", "quantities": [{"quantity": "the principal hyperfine coupling of ¹¹B, for the shell and along the axis where it's largest in HSE06, in MHz", "methods_and_checks": ["These are calculated by DFT in VASP, in HSE06, a dielectric-dependent PBE0, r²SCAN and PBEsol, all at HSE06's static structure, with no spin–orbit coupling. Even in the hybrids, a small isotropic part can be off by tens of per cent or more for that reason, as each record's tests on radicals show. Each cell has one k-point. For the same spin density a coupling goes as 1/S. Against measured couplings, HSE06's median error in size was 7% for nuclei other than transition-metal guests' own, which passed our check, and 39% for those, which missed it: d³ and d⁵ ions were too small, and the d⁷ and d⁸ ions of Co, Ni and Cu too large."], "members": [{"member": "Be_B, S = 1/2", "note": "never the lowest charge", "HSE06": 128.0, "DD-PBE0": 127.0, "r²SCAN": 148.0, "PBEsol": 129.0}, {"member": "C_B, S = 1/2", "HSE06": 127.0, "DD-PBE0": 127.0, "r²SCAN": 137.0, "PBEsol": 132.0}, {"member": "C_N, S = 1/2", "HSE06": -28.0, "DD-PBE0": -28.1, "r²SCAN": -27.8, "PBEsol": -21.4}, {"member": "H_i, S = 1/2", "note": "never the lowest charge", "HSE06": 184.0, "DD-PBE0": 183.0, "r²SCAN": 206.0, "PBEsol": 177.0}, {"member": "Mg_B, S = 1/2", "HSE06": -15.0, "DD-PBE0": -15.2, "r²SCAN": -17.5, "PBEsol": -11.0}, {"member": "Si_B, S = 1/2", "HSE06": 220.0, "DD-PBE0": 221.0, "r²SCAN": 235.0, "PBEsol": 197.0}], "agreement": {"margin": 1.0, "all methods": {"on_each_member's_sign": {"agree": 6, "disagree": 0}, "on_each_pair's_order": {"agree": 14, "disagree": 1}}, "DD-PBE0 against HSE06": {"on_each_member's_sign": {"agree": 6, "disagree": 0}, "on_each_pair's_order": {"agree": 14, "disagree": 0, "too_close_to_tell": 1}, "mean_difference": -0.217, "mean_absolute_difference_as_percent_of_the_mean_size": 0.5, "mean_absolute_difference_in_changes_between_members_as_percent_of_their_mean_size": 0.7}, "r²SCAN against HSE06": {"on_each_member's_sign": {"agree": 6, "disagree": 0}, "on_each_pair's_order": {"agree": 14, "disagree": 0, "too_close_to_tell": 1}, "mean_difference": 10.8, "mean_absolute_difference_as_percent_of_the_mean_size": 9.9, "mean_absolute_difference_in_changes_between_members_as_percent_of_their_mean_size": 10.2}, "PBEsol against HSE06": {"on_each_member's_sign": {"agree": 6, "disagree": 0}, "on_each_pair's_order": {"agree": 14, "disagree": 0, "too_close_to_tell": 1}, "mean_difference": -2.23, "mean_absolute_difference_as_percent_of_the_mean_size": 6.6, "mean_absolute_difference_in_changes_between_members_as_percent_of_their_mean_size": 10.2}}}, {"quantity": "the principal hyperfine coupling of ¹⁴N, for the shell and along the axis where it's largest in HSE06, in MHz", "methods_and_checks": ["These are calculated by DFT in VASP, in HSE06, a dielectric-dependent PBE0, r²SCAN and PBEsol, all at HSE06's static structure, with no spin–orbit coupling. Even in the hybrids, a small isotropic part can be off by tens of per cent or more for that reason, as each record's tests on radicals show. Each cell has one k-point. For the same spin density a coupling goes as 1/S. Against measured couplings, HSE06's median error in size was 7% for nuclei other than transition-metal guests' own, which passed our check, and 39% for those, which missed it: d³ and d⁵ ions were too small, and the d⁷ and d⁸ ions of Co, Ni and Cu too large."], "members": [{"member": "Be_B, S = 1/2", "note": "never the lowest charge", "HSE06": 11.5, "DD-PBE0": 11.6, "r²SCAN": 12.8, "PBEsol": 10.1}, {"member": "C_B, S = 1/2", "HSE06": 17.8, "DD-PBE0": 17.8, "r²SCAN": 19.1, "PBEsol": 17.9}, {"member": "C_N, S = 1/2", "HSE06": 8.22, "DD-PBE0": 8.17, "r²SCAN": 10.4, "PBEsol": 7.59}, {"member": "H_i, S = 1/2", "note": "never the lowest charge", "HSE06": 13.6, "DD-PBE0": 13.7, "r²SCAN": 14.6, "PBEsol": 11.9}, {"member": "Mg_B, S = 1/2", "HSE06": 86.9, "DD-PBE0": 87.7, "r²SCAN": 90.3, "PBEsol": 69.2}, {"member": "Si_B, S = 1/2", "HSE06": 18.4, "DD-PBE0": 18.5, "r²SCAN": 19.6, "PBEsol": 16.1}], "agreement": {"margin": 1.0, "all methods": {"on_each_member's_sign": {"agree": 6, "disagree": 0}, "on_each_pair's_order": {"agree": 14, "disagree": 0, "too_close_to_tell": 1}}, "DD-PBE0 against HSE06": {"on_each_member's_sign": {"agree": 6, "disagree": 0}, "on_each_pair's_order": {"agree": 14, "disagree": 0, "too_close_to_tell": 1}, "mean_difference": 0.175, "mean_absolute_difference_as_percent_of_the_mean_size": 0.7, "mean_absolute_difference_in_changes_between_members_as_percent_of_their_mean_size": 1.1}, "r²SCAN against HSE06": {"on_each_member's_sign": {"agree": 6, "disagree": 0}, "on_each_pair's_order": {"agree": 14, "disagree": 0, "too_close_to_tell": 1}, "mean_difference": 1.73, "mean_absolute_difference_as_percent_of_the_mean_size": 6.6, "mean_absolute_difference_in_changes_between_members_as_percent_of_their_mean_size": 3.6}, "PBEsol against HSE06": {"on_each_member's_sign": {"agree": 6, "disagree": 0}, "on_each_pair's_order": {"agree": 14, "disagree": 0, "too_close_to_tell": 1}, "mean_difference": -3.94, "mean_absolute_difference_as_percent_of_the_mean_size": 15.2, "mean_absolute_difference_in_changes_between_members_as_percent_of_their_mean_size": 22.5}}}]}